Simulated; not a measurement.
{"series": "Adsorption of RuO4 on monoclinic HfO₂(001), beyond DFT", "what_changes": "how the surface is ended", "about": "These values are gathered from the members' own records, and the series may have further members that aren't given here. A pair of members is compared in the methods that have both. The methods disagree on it if two put it in opposite orders, each by more than any stated margin, and it's otherwise too close to tell if one is within that margin. Signs are counted likewise. A percentage is null where the mean size is within the margin. Agreement between methods doesn't show that they're right.", "quantities": [{"quantity": "adsorption energy, in eV", "methods_and_checks": ["Plane-wave PAW DFT, with one adsorbate in a periodic slab's cell. A learned potential proposed the poses, r²SCAN+rVV10 relaxed the best, and the other functionals took its lowest structure, which they relaxed again on metals and left as it was elsewhere, so another form may be lower in them. Each value is for the lowest structure found in which the adsorbate stays whole, counted from the clean slab and the free adsorbate, and is negative for binding. A member that reacted in every start, or in effect in its lowest structure, is missing. Reactions weren't searched for and no barrier was calculated, so a member with no remark on a lower product may be only metastable too. Members can also differ in their cell, as each one's coverage shows, and unlike surfaces in their slab's thickness and in how fully they're ended. The methods beyond DFT are single points on r²SCAN+rVV10's structures. The RPA takes the whole slab and PBEsol's orbitals, and rSE adds renormalised single excitations. A CCSD(T)-corrected value is RPA+rSE's on the slab, or failing that r²SCAN+rVV10's, plus CCSD(T)'s difference from it on a capped cluster."], "members": [{"member": "bare monoclinic HfO₂(001)", "note": "0.9 per nm²; O bonded to the surface's Hf at 2.14 Å, with 1 Hf–O bond of the slab opened; counted from a metastable form of the clean slab; in r²SCAN+rVV10 its class is unchecked against measurements; in RPA+rSE its class is unchecked against measurements", "RPA+rSE": -3.47, "RPA": -2.94, "r²SCAN+rVV10": -3.09, "rev-vdW-DF2": -2.2, "RPBE-D3": -1.23, "HSE06-D3": -3.58, "ωB97M-V": -4.13}, {"member": "fluorinated monoclinic HfO₂(001), with 7.6 bridging F per nm²", "note": "0.9 per nm²; O bonded to the surface's Hf at 2.30 Å; counted from a metastable form of the clean slab; in r²SCAN+rVV10 its class is unchecked against measurements; in RPA+rSE its class is unchecked against measurements", "RPA+rSE": -0.88, "RPA": -0.64, "r²SCAN+rVV10": -0.85, "rev-vdW-DF2": -0.61, "RPBE-D3": -0.61, "HSE06-D3": -0.82, "ωB97M-V": -0.79}, {"member": "aminated monoclinic HfO₂(001), with 3.8 bridging NH₂ and 3.8 bridging OH per nm²", "note": "0.9 per nm²; O bonded to the surface's Hf at 2.21 Å, hydrogen-bonded, with 1 Hf–N bond of the slab opened; counted from a metastable form of the clean slab; in r²SCAN+rVV10 its class is unchecked against measurements; in RPA+rSE its class is unchecked against measurements; a value beyond DFT has a doubt", "RPA+rSE": -1.17, "RPA": -0.57, "r²SCAN+rVV10": -0.94, "rev-vdW-DF2": -0.68, "RPBE-D3": -0.32, "HSE06-D3": -0.57, "ωB97M-V": -0.54}, {"member": "hydroxylated monoclinic HfO₂(001), with 7.6 bridging OH per nm²", "note": "0.9 per nm²; O bonded to the surface's Hf at 2.38 Å, hydrogen-bonded; in r²SCAN+rVV10 its class is unchecked against measurements; in RPA+rSE its class is unchecked against measurements", "RPA+rSE": -0.84, "RPA": -0.48, "r²SCAN+rVV10": -0.76, "rev-vdW-DF2": -0.51, "RPBE-D3": -0.41, "HSE06-D3": -0.69, "ωB97M-V": -0.62}], "agreement": {"margin": 0.05, "all methods": {"on_each_member's_sign": {"agree": 4, "disagree": 0}, "on_each_pair's_order": {"agree": 3, "disagree": 2, "too_close_to_tell": 1}}, "RPA against RPA+rSE": {"on_each_member's_sign": {"agree": 4, "disagree": 0}, "on_each_pair's_order": {"agree": 4, "disagree": 1, "too_close_to_tell": 1}, "mean_difference": 0.433, "mean_absolute_difference_as_percent_of_the_mean_size": 27.2, "mean_absolute_difference_in_changes_between_members_as_percent_of_their_mean_size": 15.3}, "r²SCAN+rVV10 against RPA+rSE": {"on_each_member's_sign": {"agree": 4, "disagree": 0}, "on_each_pair's_order": {"agree": 5, "disagree": 0, "too_close_to_tell": 1}, "mean_difference": 0.18, "mean_absolute_difference_as_percent_of_the_mean_size": 11.3, "mean_absolute_difference_in_changes_between_members_as_percent_of_their_mean_size": 14.7}, "rev-vdW-DF2 against RPA+rSE": {"on_each_member's_sign": {"agree": 4, "disagree": 0}, "on_each_pair's_order": {"agree": 5, "disagree": 0, "too_close_to_tell": 1}, "mean_difference": 0.59, "mean_absolute_difference_as_percent_of_the_mean_size": 37.1, "mean_absolute_difference_in_changes_between_members_as_percent_of_their_mean_size": 38.6}, "RPBE-D3 against RPA+rSE": {"on_each_member's_sign": {"agree": 4, "disagree": 0}, "on_each_pair's_order": {"agree": 3, "disagree": 2, "too_close_to_tell": 1}, "mean_difference": 0.948, "mean_absolute_difference_as_percent_of_the_mean_size": 59.6, "mean_absolute_difference_in_changes_between_members_as_percent_of_their_mean_size": 77.4}, "HSE06-D3 against RPA+rSE": {"on_each_member's_sign": {"agree": 4, "disagree": 0}, "on_each_pair's_order": {"agree": 3, "disagree": 2, "too_close_to_tell": 1}, "mean_difference": 0.175, "mean_absolute_difference_as_percent_of_the_mean_size": 14.5, "mean_absolute_difference_in_changes_between_members_as_percent_of_their_mean_size": 27.1}, "ωB97M-V against RPA+rSE": {"on_each_member's_sign": {"agree": 4, "disagree": 0}, "on_each_pair's_order": {"agree": 3, "disagree": 2, "too_close_to_tell": 1}, "mean_difference": 0.07, "mean_absolute_difference_as_percent_of_the_mean_size": 25.2, "mean_absolute_difference_in_changes_between_members_as_percent_of_their_mean_size": 48.9}}}]}